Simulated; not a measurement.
{"material": "F-43m BAs(111)B on Fm-3m K₂PtCl₆(111)", "family": "junctions of semiconductors and insulators", "design": {"substrate": "K2PtCl6", "film": "BAs", "fit": 1}, "method": "One abrupt interface between two stoichiometric slabs in vacuum, at 0 K, with the film strained to the substrate. Indices are on the axes of each space group's standard setting. Each crystal was relaxed beforehand in r²SCAN+rVV10 in VASP. The learned potential PET-MAD ranked its faces and endings, and with D3 chose the arrangement, and but for magnetic metals and some other magnets set the film's thinning and inner displacements and each slab's far face, which DFT holds as they are. r²SCAN+rVV10 in our DFT code (PAW, 480 eV, dipole correction) relaxed up to 6 Å on each side of the interface, and the same atoms of each slab alone, for up to three pairs of endings. The values are those of the pair with the highest work of separation less the cost of its two cuts, which is the potential's less what the bare slabs gain in DFT. Band edges are those of the unstrained bulk crystals in HSE06, plus any spin–orbit shift from r²SCAN in VASP, lined up by the atoms' potentials in each slab's middle, and followed to the interface along any field there.", "check_against_measurements": {"summary": "The valence offsets were compared with published measurements on 103 pairs, whatever face was measured, and the conduction offsets on 40, many of them derived from measured gaps. They were 0.91 and 0.93 eV off (root mean square). Half of the valence offsets were within 0.38 eV, but 19 missed by over 1 eV, and the worst by 3.9 eV. Sorted afterwards, those with a face that is said to be made neutral by a partly filled plane, or with a warning of a field, did no better than predicting no change, and those with a gap of over 6 eV were about 1.2 eV off. The work and the dipole are unchecked. About a fifth of the library was added after this comparison: most of its magnets, ordered alloys and semimetals, every crystal of over 24 atoms, and those with Pr, Nd or a noble gas.", "properties": {"valence offset": {"bar": "missed, with a mean error in a change of 0.92 eV, against a bar of 0.35 and 1.76 for predicting no change", "least_change_taken_as_resolved": "0.95 eV"}, "conduction offset": {"bar": "missed, with a mean error in a change of 0.70 eV, against a bar of 0.35 and 1.42 for predicting no change", "least_change_taken_as_resolved": "0.95 eV"}}}, "known_limit": "Our DFT code often warns that a k-mesh, which is shifted off Γ, lacks the crystal's symmetry. For 107 bulk crystals with that warning, the HSE06 gaps were within 0.1 eV of VASP's. Its effect on the slabs is untested.", "warnings": ["Nothing tests how far the two crystals would react in time, or whether this interface could be grown. Other faces, endings or oxygen contents can give very different values."], "caution": "Some of these results are doubtful; see the notes after them.", "substrate": {"formula": "K2PtCl6", "space_group": "Fm-3m", "lattice_lengths_A": [9.662, 9.662, 9.662], "face": "(111)", "cells_in_the_ending": 1, "outer_planes_before_relaxing": "KCl₃, Pt at 1.4 Å, KCl₃ at 2.8 Å", "on_the_relaxed_bare_face": "each element's outermost atom lies at a depth of 0.0 Å for Cl, 0.2 Å for K and 1.3 Å for Pt", "hse06_gap_eV": 2.92, "r2scan_rvv10_gap_without_spin_orbit_coupling_eV": 1.95, "spin_orbit_coupling_included": true, "bare_ionisation_energy_eV": 7.5, "bare_electron_affinity_eV": 4.57}, "film": {"formula": "BAs", "space_group": "F-43m", "lattice_lengths_A": [4.78, 4.78, 4.78], "face": "(111)B", "cells_in_the_ending": 4, "outer_planes_before_relaxing": "B, As₄ at 2.1 Å, B₄ at 2.8 Å", "on_the_relaxed_bare_face": "each element's outermost atom lies at a depth of 0.0 Å for B and 0.5 Å for As", "note": "The lattice lengths are the unstrained crystal's, and the bare levels the strained film's.", "hse06_gap_eV": 1.75, "r2scan_rvv10_gap_without_spin_orbit_coupling_eV": 1.34, "spin_orbit_coupling_included": true, "bare_ionisation_energy_eV": 5.39, "bare_electron_affinity_eV": 3.64}, "fit": "4 cells of BAs(111)B on 1 of K₂PtCl₆(111), with [1-10] along [10-1], in 40.4 Å² and 100 atoms; the film is strained by +1.1% and +1.1% in the plane and −0.1% along its normal", "values": {"valence_offset_eV": 2.2, "conduction_offset_eV": 1.03, "work_of_separation_J_per_m2": 0.66, "shortest_distance_across_A": 1.81, "interface_dipole_eV": 0.09, "alignment": "staggered (type II), with the lower conduction edge in K₂PtCl₆ and the higher valence edge in BAs"}, "standard_errors": {}, "definitions": {"valence_offset_eV": "The film's valence edge less the substrate's.", "conduction_offset_eV": "The film's conduction edge less the substrate's.", "work_of_separation_J_per_m2": "The energy to part the interface into two relaxed slabs, with the film still strained.", "shortest_distance_across_A": "The shortest distance between an atom of the substrate and one of the film.", "interface_dipole_eV": "How far joining raises the film's levels against the substrate's, from where a common vacuum level puts them."}, "search": ["the learned potential PET-MAD, with D3's dispersion, relaxed 32 placings of 2 pairs of endings, and has a work of separation of 0.82 J/m² for this one", "K₂PtCl₆ ends, before relaxing and in one cell of its face, in KCl₃, Pt at 1.4 Å, KCl₃ at 2.8 Å", "BAs(111)B is made neutral by a partly filled outer plane, and ends, before relaxing and in 4 cells of its face, in B, As₄ at 2.1 Å, B₄ at 2.8 Å"], "other_endings": ["in the same DFT with BAs ending in As₃, B₄ at 0.7 Å, As₄ at 2.8 Å, which ranks 0.36 J/m² behind: valence offset +1.92 eV, conduction offset +0.75 eV, dipole +0.43 eV and work of separation 0.24 J/m², with a bare ionisation energy of 6.00 eV for BAs and As–Cl nearest across (its joined cell's furthest atom, of B, moved 0.99 Å; less sure, for a field in a slab, next to no gap in the joined cell and states deep in a bare slab's gap)"], "bonding": "shortest distance across 1.81 Å (B–Cl, the film's atom first); contacts within 1.17 times their covalent radii and 0.7 Å of both atoms' shortest: B–Cl 7.4 per nm² at 1.81–1.95 Å, As–K 7.4 per nm² at 3.48–3.67 Å", "structure": {"cell_A": [[6.832, 0.0, 0.0], [-3.416, 5.917, 0.0], [0.0, 0.0, 57.6]], "symbols": "K Cl Cl Cl Pt Cl Cl Cl K K Cl Cl Cl Pt Cl Cl Cl K K Cl Cl Cl Pt Cl Cl Cl K K Cl Cl Cl Pt Cl Cl Cl K B B B As As As As B B B B As As As As B B B B As As As As B B B B As As As As B B B B As As As As B B B B As As As As B B B B As As As As B B B B As As As As B", "substrate_atoms": 36, "positions_from_the_learned_potential_A": [[0.0, 3.94, 7.3], [5.18, 0.95, 7.09], [3.42, 4.0, 7.09], [1.66, 0.96, 7.09], [-3.41, 5.92, 8.42], [-1.77, 4.97, 9.8], [0.0, 1.89, 9.8], [1.79, 4.97, 9.8], [3.42, 1.97, 9.87], [0.0, 0.0, 12.65], [1.77, 2.92, 12.7], [3.42, 0.07, 12.7], [5.06, 2.92, 12.7], [3.42, 1.97, 14.05], [5.06, 1.02, 15.39], [3.42, 3.87, 15.39], [1.77, 1.02, 15.39], [0.0, 3.94, 15.44], [3.42, 1.97, 18.23], [-1.65, 4.89, 18.28], [-0.0, 2.04, 18.28], [1.65, 4.89, 18.28], [0.0, 3.94, 19.63], [1.65, 2.99, 20.97], [-0.0, 5.84, 20.97], [-1.65, 2.99, 20.97], [0.0, 0.0, 21.02], [-0.18, 3.94, 23.75], [4.6, 2.15, 25.58], [2.57, 5.85, 23.83], [-1.66, 5.84, 25.71], [-0.33, 0.88, 25.82], [-1.55, 3.91, 28.39], [0.02, 1.3, 28.13], [1.48, 3.95, 28.13], [3.38, 1.06, 28.05], [1.71, 3.99, 50.51], [-1.57, 3.98, 50.51], [0.07, 1.15, 50.51], [5.09, 1.99, 50.38], [1.88, 2.0, 50.38], [0.07, 5.13, 50.38], [3.49, 5.01, 50.31], [1.78, 2.05, 48.22], [5.19, 2.05, 48.22], [3.49, 5.01, 48.17], [0.07, 5.02, 48.23], [5.19, 0.08, 47.53], [1.78, 0.08, 47.53], [0.07, 3.04, 47.54], [3.48, 3.03, 47.53], [1.77, 0.08, 45.47], [5.19, 0.08, 45.47], [3.48, 3.04, 45.47], [0.07, 3.04, 45.47], [1.77, 4.02, 44.78], [-1.64, 4.02, 44.78], [0.07, 1.06, 44.78], [3.48, 1.06, 44.78], [-1.64, 4.02, 42.71], [1.77, 4.02, 42.71], [3.48, 1.06, 42.71], [0.07, 1.06, 42.71], [1.77, 2.05, 42.03], [5.19, 2.05, 42.03], [3.48, 5.01, 42.03], [0.07, 5.01, 42.03], [5.19, 2.05, 39.96], [1.77, 2.05, 39.96], [0.07, 5.01, 39.96], [3.48, 5.01, 39.96], [1.77, 0.08, 39.27], [5.19, 0.08, 39.27], [3.48, 3.04, 39.27], [0.07, 3.04, 39.27], [5.19, 0.08, 37.2], [1.77, 0.08, 37.2], [0.07, 3.04, 37.2], [3.48, 3.04, 37.2], [-1.64, 4.02, 36.52], [1.77, 4.02, 36.52], [3.48, 1.06, 36.52], [0.07, 1.06, 36.52], [1.77, 4.02, 34.45], [-1.64, 4.02, 34.45], [0.06, 1.06, 34.45], [3.48, 1.06, 34.44], [5.2, 2.05, 33.76], [1.76, 2.06, 33.77], [0.07, 5.0, 33.76], [3.48, 5.01, 33.77], [1.78, 2.04, 31.7], [5.19, 2.04, 31.68], [3.48, 5.02, 31.68], [0.07, 5.01, 31.67], [5.18, 0.08, 31.03], [1.77, 0.08, 31.04], [0.08, 3.02, 30.99], [3.48, 3.03, 31.08], [0.01, 3.12, 28.85]], "relaxed_positions_A": [[0.0, 3.94, 7.3], [5.18, 0.95, 7.09], [3.42, 4.0, 7.09], [1.66, 0.96, 7.09], [-3.41, 5.92, 8.42], [-1.77, 4.97, 9.8], [0.0, 1.89, 9.8], [1.79, 4.97, 9.8], [3.42, 1.97, 9.87], [0.0, 0.0, 12.65], [1.77, 2.92, 12.7], [3.42, 0.07, 12.7], [5.06, 2.92, 12.7], [3.42, 1.97, 14.05], [5.06, 1.02, 15.39], [3.42, 3.87, 15.39], [1.77, 1.02, 15.39], [0.0, 3.94, 15.44], [3.42, 1.97, 18.23], [-1.65, 4.89, 18.28], [0.0, 2.04, 18.28], [1.65, 4.89, 18.28], [0.0, 3.94, 19.63], [1.65, 2.99, 20.97], [0.0, 5.84, 20.97], [-1.65, 2.99, 20.97], [0.0, 0.0, 21.02], [-0.15, 3.9, 23.83], [4.56, 2.17, 25.59], [2.53, 5.88, 23.8], [-1.68, 5.86, 25.69], [-0.36, 0.9, 25.79], [-1.56, 3.91, 28.39], [-0.01, 1.3, 28.11], [1.47, 3.94, 28.12], [3.35, 1.03, 28.07], [1.7, 3.98, 50.48], [-1.57, 3.97, 50.48], [0.07, 1.14, 50.48], [5.09, 1.98, 50.35], [1.88, 1.99, 50.35], [0.07, 5.12, 50.35], [3.48, 5.0, 50.28], [1.78, 2.04, 48.2], [5.19, 2.04, 48.2], [3.48, 5.0, 48.14], [0.07, 5.01, 48.2], [5.19, 0.08, 47.5], [1.78, 0.08, 47.5], [0.07, 3.03, 47.51], [3.48, 3.03, 47.5], [1.77, 0.07, 45.44], [5.19, 0.07, 45.44], [3.48, 3.03, 45.44], [0.06, 3.03, 45.44], [1.77, 4.01, 44.76], [-1.64, 4.01, 44.76], [0.06, 1.06, 44.76], [3.48, 1.06, 44.76], [-1.64, 4.01, 42.68], [1.77, 4.01, 42.68], [3.48, 1.06, 42.68], [0.06, 1.06, 42.68], [1.77, 2.04, 42.0], [5.19, 2.04, 42.0], [3.48, 5.0, 42.0], [0.06, 5.0, 42.0], [5.19, 2.04, 39.93], [1.77, 2.04, 39.93], [0.06, 5.0, 39.93], [3.48, 5.0, 39.93], [1.77, 0.07, 39.24], [5.19, 0.07, 39.24], [3.48, 3.03, 39.24], [0.06, 3.03, 39.24], [5.19, 0.07, 37.17], [1.77, 0.07, 37.17], [0.06, 3.03, 37.17], [3.48, 3.03, 37.17], [-1.64, 4.01, 36.49], [1.77, 4.01, 36.49], [3.48, 1.06, 36.49], [0.06, 1.06, 36.49], [1.77, 4.02, 34.42], [-1.64, 4.02, 34.41], [0.06, 1.06, 34.41], [3.48, 1.05, 34.41], [5.19, 2.05, 33.74], [1.77, 2.05, 33.75], [0.06, 4.99, 33.73], [3.48, 5.0, 33.74], [1.77, 2.05, 31.66], [5.19, 2.04, 31.65], [3.46, 5.04, 31.61], [0.06, 5.02, 31.65], [5.17, 0.09, 30.96], [1.76, 0.08, 31.02], [0.07, 3.03, 30.97], [3.48, 3.06, 31.12], [-0.0, 3.1, 28.84]], "largest_force_eV_per_A": 0.04}, "notes_on_the_results": {"warnings": ["The slab of K₂PtCl₆ carries a field, by which its levels are put 0.13 eV lower at the interface than in its middle. The values are less sure for that.", "The slab of BAs carries a field, by which its levels are put 0.25 eV higher at the interface than in its middle. The values are less sure for that.", "Alone, the slab of BAs has states deep in its gap, as a face that isn't fully reconstructed does. Its bare levels, the dipole and the work may therefore be far from a real surface's, and so may the line-up where the crystals hardly bond.", "The joined cell has rearranged, moving an atom of Cl in K₂PtCl₆ by 2.2 Å, and another search could end elsewhere.", "The crystals have begun to react or mix, and the values include that. These atoms have lost at least half of their shortest bonds to their own crystal, and are bonded to the other: 2 Cl of K₂PtCl₆ (from Pt to B).", "Alone, the slab of BAs has rearranged, moving an atom of B by 2.4 Å. Its bare levels are that slab's, and the work is measured against it."]}, "run_times": ["structure search with the learned potential PET-MAD and D3 (100 atoms): 324 s on 16 vCPUs (AMD EPYC).", "r²SCAN+rVV10 potentials and edges of a bulk crystal in our DFT code, 2 runs (2 to 9 atoms): 4 to 11 s each on 16 vCPUs (AMD EPYC).", "HSE06 band edges of a bulk crystal in our DFT code, 2 runs (2 to 9 atoms): 8 to 14 s each on 16 vCPUs (AMD EPYC, Intel Xeon).", "r²SCAN+rVV10 relaxation of a slab in our DFT code, 5 runs (36 to 100 atoms): 75 to 789 s each on 16 vCPUs (Intel Xeon).", "r²SCAN+rVV10 single point of a slab in our DFT code, 5 runs (36 to 100 atoms): 18 to 264 s each on 16 vCPUs (AMD EPYC, Intel Xeon)."]}